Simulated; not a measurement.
{"series": "Adsorption of compounds of C on fluorinated bixbyite In₂O₃(111), with 3.4 bridging F per nm²", "what_changes": "the ligands", "about": "These values are gathered from the members' own records, and the series may have further members that aren't given here. A pair of members is compared in the methods that have both. The methods disagree on it if two put it in opposite orders, each by more than any stated margin, and it's otherwise too close to tell if one is within that margin. Signs are counted likewise. A percentage is null where the mean size is within the margin. Agreement between methods doesn't show that they're right.", "quantities": [{"quantity": "adsorption energy, in eV", "methods_and_checks": ["Plane-wave PAW DFT, with one adsorbate in a periodic slab's cell. A learned potential proposed the poses, r²SCAN+rVV10 relaxed the best, and the other functionals took its lowest structure, which they relaxed again on metals and left as it was elsewhere, so another form may be lower in them. Each value is for the lowest structure found in which the adsorbate stays whole, counted from the clean slab and the free adsorbate, and is negative for binding. A member that reacted in every start, or in effect in its lowest structure, is missing. Reactions weren't searched for and no barrier was calculated, so a member with no remark on a lower product may be only metastable too. Members can also differ in their cell, as each one's coverage shows, and unlike surfaces in their slab's thickness and in how fully they're ended."], "members": [{"member": "CH4", "note": "0.6 per nm²; no bond to the surface; its class is unchecked against measurements", "r²SCAN+rVV10": -0.31, "rev-vdW-DF2": -0.23, "RPBE-D3": -0.26, "HSE06-D3": -0.3, "ωB97M-V": -0.31}, {"member": "CHF3", "note": "0.6 per nm²; F partly bonded to the surface's In at 2.60 Å; its class is unchecked against measurements", "r²SCAN+rVV10": -0.59, "rev-vdW-DF2": -0.39, "RPBE-D3": -0.27, "HSE06-D3": -0.44, "ωB97M-V": -0.57}, {"member": "CF4", "note": "0.6 per nm²; no bond to the surface; its class is unchecked against measurements", "r²SCAN+rVV10": -0.41, "rev-vdW-DF2": -0.24, "RPBE-D3": -0.15, "HSE06-D3": -0.27, "ωB97M-V": -0.39}], "agreement": {"margin": 0.05, "all methods": {"on_each_member's_sign": {"agree": 3, "disagree": 0}, "on_each_pair's_order": {"agree": 1, "disagree": 1, "too_close_to_tell": 1}}, "rev-vdW-DF2 against r²SCAN+rVV10": {"on_each_member's_sign": {"agree": 3, "disagree": 0}, "on_each_pair's_order": {"agree": 2, "disagree": 0, "too_close_to_tell": 1}, "mean_difference": 0.15, "mean_absolute_difference_as_percent_of_the_mean_size": 34.4, "mean_absolute_difference_in_changes_between_members_as_percent_of_their_mean_size": 42.9}, "RPBE-D3 against r²SCAN+rVV10": {"on_each_member's_sign": {"agree": 3, "disagree": 0}, "on_each_pair's_order": {"agree": 1, "disagree": 1, "too_close_to_tell": 1}, "mean_difference": 0.21, "mean_absolute_difference_as_percent_of_the_mean_size": 48.1, "mean_absolute_difference_in_changes_between_members_as_percent_of_their_mean_size": 96.4}, "HSE06-D3 against r²SCAN+rVV10": {"on_each_member's_sign": {"agree": 3, "disagree": 0}, "on_each_pair's_order": {"agree": 2, "disagree": 0, "too_close_to_tell": 1}, "mean_difference": 0.1, "mean_absolute_difference_as_percent_of_the_mean_size": 22.9, "mean_absolute_difference_in_changes_between_members_as_percent_of_their_mean_size": 50.0}, "ωB97M-V against r²SCAN+rVV10": {"on_each_member's_sign": {"agree": 3, "disagree": 0}, "on_each_pair's_order": {"agree": 3, "disagree": 0}, "mean_difference": 0.0133, "mean_absolute_difference_as_percent_of_the_mean_size": 3.1, "mean_absolute_difference_in_changes_between_members_as_percent_of_their_mean_size": 7.1}}}]}